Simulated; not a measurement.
{"material": "amorphous Si₈₄Ta₁₆ oxynitride with 40% N", "family": "silicate, aluminate and oxynitride glasses", "design": {"Al": 0, "Mg": 0, "Sr": 0, "La": 0, "Y": 0, "Sc": 0, "Ta": 16, "Ti": 0, "nitrogen": 40}, "nominal_atomic_percent": {"Si": 30.73, "Ta": 5.85, "O": 38.05, "N": 25.37}, "method": "One small cell of this glass, which a learned potential quenched from the melt. r²SCAN in the DFT code relaxed the atoms without spin, in a cell whose volume the potential had set, and HSE06 was run on the result. A gap lies between a cell's highest filled and lowest empty levels at Γ, so tail and defect states count. The formation energy is from the elements' crystals and O₂ and N₂ molecules, with no correction. The quench is many orders of magnitude faster than any real melt's, and the glass has no hydrogen or pores, so a deposited film may be denser or lighter. This composition may crystallise, unmix or lose nitrogen when it is really melted.", "check_against_measurements": "None of these values has been checked against measurements.", "atoms_in_the_cell": {"N": 21, "O": 31, "Si": 25, "Ta": 5}, "shows_crystalline_order": false, "formation_energy_ev_per_atom": -2.051, "r2scan_gap_ev": 2.544, "hse06_gap_ev": 3.503, "relaxation": {"converged": true, "steps": 8, "energy_change_ev": -0.226, "largest_force_left_ev_per_angstrom": 0.023}, "structure_from_the_learned_potential": {"cubic_cell_side_angstrom": 10.269, "positions_angstrom": {"N": [[3.914, 0.754, 3.779], [0.843, 8.342, 1.787], [6.106, 2.793, 9.239], [3.325, 3.172, 7.475], [1.34, 2.618, 1.001], [0.876, 7.293, 6.552], [4.023, 6.013, 8.391], [0.327, 5.148, 1.525], [0.28, 9.489, 7.655], [6.082, 8.178, 7.353], [8.699, 8.664, 1.137], [0.601, 5.077, 4.381], [9.298, 3.066, 2.944], [7.121, 0.913, 3.926], [10.214, 7.099, 9.433], [7.238, 6.038, 5.598], [7.713, 8.48, 5.003], [3.651, 8.201, 2.411], [2.166, 0.958, 6.108], [0.071, 2.04, 7.62], [8.612, 6.106, 2.798]], "O": [[2.459, 5.102, 5.919], [3.409, 8.551, 7.369], [2.716, 7.64, 10.205], [6.633, 2.966, 2.173], [2.432, 8.864, 4.659], [0.196, 4.753, 7.12], [7.27, 3.552, 4.701], [1.241, 1.39, 3.474], [6.49, 8.686, 9.85], [6.531, 8.35, 2.379], [5.492, 6.187, 3.275], [4.495, 6.312, 6.093], [3.043, 5.583, 3.252], [4.225, 5.91, 0.95], [9.9, 0.741, 1.518], [2.473, 10.212, 0.9], [8.945, 0.568, 5.86], [9.5, 9.696, 3.603], [6.704, 0.421, 1.001], [2.146, 4.903, 9.873], [3.984, 2.002, 0.703], [5.316, 0.364, 8.426], [2.336, 1.318, 8.968], [2.827, 3.159, 4.324], [5.534, 1.428, 5.994], [5.18, 9.208, 4.65], [8.111, 3.804, 7.233], [7.962, 0.043, 8.17], [5.554, 4.081, 6.721], [9.9, 3.916, 9.468], [8.583, 7.517, 7.47]], "Si": [[5.495, 0.597, 4.587], [2.431, 8.616, 1.223], [3.959, 4.908, 6.983], [8.282, 10.038, 4.613], [7.096, 4.415, 6.071], [9.624, 3.597, 7.879], [7.077, 9.081, 1.045], [0.299, 2.012, 2.284], [9.854, 9.492, 2.056], [6.509, 9.497, 8.424], [3.765, 9.25, 3.786], [4.129, 6.508, 2.465], [9.418, 0.497, 7.416], [2.473, 1.469, 0.32], [7.633, 2.578, 3.447], [2.527, 1.545, 4.473], [0.867, 4.138, 0.277], [10.119, 7.784, 7.895], [4.557, 7.356, 7.349], [9.77, 4.829, 2.999], [1.922, 1.987, 7.509], [2.28, 4.657, 4.282], [7.388, 7.54, 6.406], [3.256, 6.105, 9.908], [0.837, 5.696, 6.013]], "Ta": [[5.862, 2.069, 0.674], [5.072, 2.194, 7.711], [7.168, 6.994, 3.689], [1.893, 9.134, 6.471], [9.879, 7.007, 0.956]]}}, "structure_relaxed_by_dft": {"cubic_cell_side_angstrom": 10.269, "positions_angstrom": {"N": [[3.911, 0.745, 3.766], [0.85, 8.356, 1.746], [6.066, 2.785, 9.269], [3.313, 3.202, 7.469], [1.329, 2.63, 1.028], [0.857, 7.297, 6.528], [4.005, 6.025, 8.385], [0.262, 5.172, 1.51], [0.307, 9.498, 7.671], [6.069, 8.179, 7.351], [8.698, 8.686, 1.051], [0.602, 5.062, 4.371], [9.295, 3.053, 2.96], [7.13, 0.909, 3.939], [0.033, 7.073, 9.403], [7.247, 6.042, 5.648], [7.716, 8.473, 5.025], [3.646, 8.186, 2.403], [2.204, 0.949, 6.123], [0.07, 2.046, 7.603], [8.561, 6.066, 2.894]], "O": [[2.473, 5.13, 5.9], [3.411, 8.535, 7.35], [2.727, 7.625, 10.196], [6.642, 2.993, 2.211], [2.423, 8.912, 4.64], [0.211, 4.762, 7.121], [7.284, 3.534, 4.753], [1.234, 1.385, 3.495], [6.458, 8.711, 9.846], [6.563, 8.35, 2.366], [5.474, 6.16, 3.273], [4.528, 6.28, 6.1], [3.003, 5.573, 3.21], [4.236, 5.88, 0.947], [9.921, 0.751, 1.493], [2.497, 10.215, 0.873], [9.007, 0.537, 5.826], [9.49, 9.67, 3.569], [6.666, 0.446, 1.021], [2.159, 4.877, 9.893], [3.967, 2.019, 0.764], [5.302, 0.36, 8.386], [2.363, 1.365, 8.976], [2.845, 3.157, 4.351], [5.472, 1.415, 5.986], [5.184, 9.192, 4.622], [8.117, 3.81, 7.269], [7.952, 0.057, 8.131], [5.553, 4.061, 6.763], [9.918, 3.911, 9.46], [8.572, 7.57, 7.531]], "Si": [[5.5, 0.59, 4.586], [2.441, 8.614, 1.197], [3.966, 4.9, 7.007], [8.293, 10.007, 4.605], [7.097, 4.424, 6.106], [9.635, 3.607, 7.879], [7.073, 9.101, 1.029], [0.29, 2.008, 2.301], [9.838, 9.49, 2.004], [6.505, 9.499, 8.411], [3.774, 9.253, 3.762], [4.13, 6.482, 2.456], [9.432, 0.486, 7.392], [2.474, 1.486, 0.339], [7.636, 2.581, 3.479], [2.537, 1.548, 4.474], [0.857, 4.152, 0.295], [10.124, 7.805, 7.89], [4.571, 7.338, 7.34], [9.744, 4.832, 3.004], [1.913, 1.987, 7.502], [2.281, 4.657, 4.28], [7.403, 7.548, 6.426], [3.257, 6.086, 9.915], [0.847, 5.692, 5.998]], "Ta": [[5.838, 2.1, 0.718], [5.057, 2.183, 7.737], [7.142, 6.99, 3.695], [1.896, 9.099, 6.442], [9.882, 7.036, 0.894]]}}, "run_times": ["a learned potential's quench at 7 K/ps in LAMMPS, 4 melts to a run, 4 runs (399 to 402 atoms): 4,352 to 4,976 s each on 4 vCPUs (AMD EPYC).", "a learned potential's quench of 6 small cells in LAMMPS (82 atoms): 302 s on 4 vCPUs (AMD EPYC).", "r²SCAN relaxation, 6 runs (79 to 82 atoms): 30 to 70 s each on 16 vCPUs (AMD EPYC).", "r²SCAN single point, 6 runs (79 to 82 atoms): 8 to 11 s each on 16 vCPUs (AMD EPYC).", "HSE06 single point, 6 runs (79 to 82 atoms): 18 to 29 s each on 16 vCPUs (AMD EPYC)."]}